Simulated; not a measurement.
{"series": "The slip by 1/6[1 1 -2] on (1 1 1) in fcc Pd, by normal strain", "what_changes": "the normal strain", "about": "These values are gathered from the members' own records, and the series may have further members that aren't given here. A pair of members is compared in the methods that have both. The methods disagree on it if two put it in opposite orders, each by more than any stated margin, and it's otherwise too close to tell if one is within that margin. Signs are counted likewise. A percentage is null where the mean size is within the margin. Agreement between methods doesn't show that they're right.", "quantities": [{"quantity": "the highest energy on the straight path, in mJ/m²", "methods_and_checks": [{"for": ["−3% of normal strain", "+3% of normal strain"], "about": "r²SCAN relaxed a member in the DFT code, with plane waves and PAW, and any other functional is a single point on that structure, scaled to its own volume but for HSE06 and TASK. The strain lies along the normal, with the plane's lattice held. Every functional's energy is at r²SCAN's constant normal stress, and counts the work done against that, which is most of the strain's effect, so their agreement on it says little. The energy of slip hasn't been checked against measurements. The effect of strain or of carriers hasn't been checked against measurements."}, {"for": ["none"], "about": "r²SCAN relaxed a member in the DFT code, with plane waves and PAW, and any other functional is a single point on that structure, scaled to its own volume but for HSE06 and TASK. The energy of slip hasn't been checked against measurements."}], "members": [{"member": "−3% of normal strain", "r2SCAN": 307.0, "PBEsol": 332.0, "RPBE": 272.0, "LDA": 350.0}, {"member": "none", "r2SCAN": 229.0, "PBEsol": 254.0, "RPBE": 195.0, "LDA": 271.0}, {"member": "+3% of normal strain", "r2SCAN": 168.0, "PBEsol": 194.0, "RPBE": 136.0, "LDA": 211.0}], "agreement": {"margin": 5.0, "all methods": {"on_each_member's_sign": {"agree": 3, "disagree": 0}, "on_each_pair's_order": {"agree": 3, "disagree": 0}}, "PBEsol against r2SCAN": {"on_each_member's_sign": {"agree": 3, "disagree": 0}, "on_each_pair's_order": {"agree": 3, "disagree": 0}, "mean_difference": 25.3, "mean_absolute_difference_as_percent_of_the_mean_size": 10.8, "mean_absolute_difference_in_changes_between_members_as_percent_of_their_mean_size": 0.7}, "RPBE against r2SCAN": {"on_each_member's_sign": {"agree": 3, "disagree": 0}, "on_each_pair's_order": {"agree": 3, "disagree": 0}, "mean_difference": -33.7, "mean_absolute_difference_as_percent_of_the_mean_size": 14.3, "mean_absolute_difference_in_changes_between_members_as_percent_of_their_mean_size": 2.2}, "LDA against r2SCAN": {"on_each_member's_sign": {"agree": 3, "disagree": 0}, "on_each_pair's_order": {"agree": 3, "disagree": 0}, "mean_difference": 42.7, "mean_absolute_difference_as_percent_of_the_mean_size": 18.2, "mean_absolute_difference_in_changes_between_members_as_percent_of_their_mean_size": 0.7}}}]}